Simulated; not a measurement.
{"material": "P4/nmm PrOBr(001) on Fm-3m BaSe(100)", "family": "junctions of semiconductors and insulators", "design": {"substrate": "BaSe", "film": "PrOBr", "fit": 1}, "method": "One abrupt interface between two stoichiometric slabs in vacuum, at 0 K, with the film strained to the substrate. Indices are on the axes of each space group's standard setting. Each crystal was relaxed beforehand in r²SCAN+rVV10 in VASP. The learned potential PET-MAD ranked its faces and endings, and with D3 chose the arrangement, and but for magnetic metals and some other magnets set the film's thinning and inner displacements and each slab's far face, which DFT holds as they are. r²SCAN+rVV10 in our DFT code (PAW, 480 eV, dipole correction) relaxed up to 6 Å on each side of the interface, and the same atoms of each slab alone, for up to three pairs of endings. The values are those of the pair with the highest work of separation less the cost of its two cuts, which is the potential's less what the bare slabs gain in DFT. Band edges are those of the unstrained bulk crystals in HSE06, plus any spin–orbit shift from r²SCAN in VASP, lined up by the atoms' potentials in each slab's middle, and followed to the interface along any field there.", "check_against_measurements": {"summary": "The valence offsets were compared with published measurements on 103 pairs, whatever face was measured, and the conduction offsets on 40, many of them derived from measured gaps. They were 0.91 and 0.93 eV off (root mean square). Half of the valence offsets were within 0.38 eV, but 19 missed by over 1 eV, and the worst by 3.9 eV. Sorted afterwards, those with a face that is said to be made neutral by a partly filled plane, or with a warning of a field, did no better than predicting no change, and those with a gap of over 6 eV were about 1.2 eV off. The work and the dipole are unchecked. About a fifth of the library was added after this comparison: most of its magnets, ordered alloys and semimetals, every crystal of over 24 atoms, and those with Pr, Nd or a noble gas.", "properties": {"valence offset": {"bar": "missed, with a mean error in a change of 0.92 eV, against a bar of 0.35 and 1.76 for predicting no change", "least_change_taken_as_resolved": "0.95 eV"}, "conduction offset": {"bar": "missed, with a mean error in a change of 0.70 eV, against a bar of 0.35 and 1.42 for predicting no change", "least_change_taken_as_resolved": "0.95 eV"}}}, "known_limit": "Our DFT code often warns that a k-mesh, which is shifted off Γ, lacks the crystal's symmetry. For 107 bulk crystals with that warning, the HSE06 gaps were within 0.1 eV of VASP's. Its effect on the slabs is untested.", "warnings": ["The 4f electrons of Pr are held in the core, as for a trivalent atom, by pslibrary's PAW files with an added f projector that was set by agreement with VASP.", "In real PrOBr, 4f levels can lie inside this gap, which may then be narrower by over 1 eV, with a higher valence edge, and neither code has them.", "Nothing tests how far the two crystals would react in time, or whether this interface could be grown. Other faces, endings or oxygen contents can give very different values."], "substrate": {"formula": "BaSe", "space_group": "Fm-3m", "lattice_lengths_A": [6.609, 6.609, 6.609], "face": "(100)", "cells_in_the_ending": 1, "outer_planes_before_relaxing": "BaSe, BaSe at 3.3 Å", "on_the_relaxed_bare_face": "each element's outermost atom lies at a depth of 0.0 Å for Se and 0.0 Å for Ba", "hse06_gap_eV": 2.67, "r2scan_rvv10_gap_without_spin_orbit_coupling_eV": 2.31, "spin_orbit_coupling_included": true, "bare_ionisation_energy_eV": 4.77, "bare_electron_affinity_eV": 2.1}, "film": {"formula": "PrOBr", "space_group": "P4/nmm", "lattice_lengths_A": [4.102, 4.102, 7.367], "face": "(001)", "cells_in_the_ending": 1, "outer_planes_before_relaxing": "Br, Pr at 1.5 Å, O₂ at 2.7 Å", "on_the_relaxed_bare_face": "each element's outermost atom lies at a depth of 0.0 Å for Br, 1.6 Å for Pr and 2.7 Å for O", "note": "The lattice lengths are the unstrained crystal's, and the bare levels the strained film's.", "hse06_gap_eV": 5.38, "r2scan_rvv10_gap_without_spin_orbit_coupling_eV": 4.8, "spin_orbit_coupling_included": true, "bare_ionisation_energy_eV": 7.76, "bare_electron_affinity_eV": 2.38}, "fit": "5 cells of PrOBr(001) on 4 of BaSe(100), with [2-10] along [011], in 87.4 Å² and 138 atoms; the film is strained by +1.9% and +1.9% in the plane and −2.6% along its normal", "values": {"valence_offset_eV": -3.1, "conduction_offset_eV": -0.39, "work_of_separation_J_per_m2": 0.23, "shortest_distance_across_A": 3.64, "interface_dipole_eV": -0.11, "alignment": "staggered (type II), with the lower conduction edge in PrOBr and the higher valence edge in BaSe"}, "standard_errors": {}, "definitions": {"valence_offset_eV": "The film's valence edge less the substrate's.", "conduction_offset_eV": "The film's conduction edge less the substrate's.", "work_of_separation_J_per_m2": "The energy to part the interface into two relaxed slabs, with the film still strained.", "shortest_distance_across_A": "The shortest distance between an atom of the substrate and one of the film.", "interface_dipole_eV": "How far joining raises the film's levels against the substrate's, from where a common vacuum level puts them."}, "search": ["the learned potential PET-MAD, with D3's dispersion, relaxed 32 placings, and has a work of separation of 0.33 J/m² for this one", "BaSe ends, before relaxing and in one cell of its face, in BaSe, BaSe at 3.3 Å", "PrOBr ends, before relaxing and in one cell of its face, in Br, Pr at 1.5 Å, O₂ at 2.7 Å", "the potential has no spin, and was given La in place of Pr"], "other_endings": [], "bonding": "shortest distance across 3.64 Å (Br–Se, the film's atom first); contacts within 1.17 times their covalent radii and 0.7 Å of both atoms' shortest: Br–Ba 4.6 per nm² at 3.64–3.69 Å", "structure": {"cell_A": [[9.347, 0.0, 0.0], [0.0, 9.347, 0.0], [0.0, 0.0, 53.76]], "symbols": "Ba Se Ba Se Ba Se Ba Se Ba Se Ba Se Ba Se Ba Se Ba Se Ba Se Ba Se Ba Se Ba Se Ba Se Ba Se Ba Se Ba Se Ba Se Ba Se Ba Se Ba Se Ba Se Ba Se Ba Se Br Pr O O Pr Br Br Pr O O Pr Br Br Pr O O Pr Br Br Pr O O Pr Br Br Pr O O Pr Br Br Pr O O Pr Br Br Pr O O Pr Br Br Pr O O Pr Br Br Pr O O Pr Br Br Pr O O Pr Br Br Pr O O Pr Br Br Pr O O Pr Br Br Pr O O Pr Br Br Pr O O Pr Br Br Pr O O Pr Br", "substrate_atoms": 48, "positions_from_the_learned_potential_A": [[2.34, 2.34, 6.99], [0.0, 0.01, 6.97], [0.0, 0.01, 10.22], [2.34, 2.34, 10.23], [2.34, 2.34, 13.54], [0.0, 0.0, 13.54], [0.0, 0.0, 16.85], [2.34, 2.34, 16.85], [2.34, 2.32, 20.17], [0.0, 9.33, 20.15], [9.33, 9.32, 23.48], [2.34, 2.32, 23.34], [2.34, 7.01, 6.99], [0.0, 4.68, 6.97], [0.0, 4.68, 10.22], [2.34, 7.02, 10.23], [2.34, 7.01, 13.54], [-0.0, 4.67, 13.54], [-0.0, 4.67, 16.85], [2.34, 7.01, 16.85], [2.34, 7.0, 20.23], [0.01, 4.67, 20.15], [0.01, 4.65, 23.48], [2.34, 6.99, 23.51], [7.01, 2.34, 6.99], [4.68, 0.01, 6.97], [4.68, 0.01, 10.22], [7.01, 2.34, 10.23], [7.01, 2.34, 13.54], [4.67, -0.0, 13.54], [4.67, -0.0, 16.85], [7.01, 2.34, 16.85], [7.01, 2.33, 20.15], [4.66, 9.33, 20.15], [4.66, 9.35, 23.48], [7.01, 2.33, 23.29], [7.01, 7.01, 6.99], [4.68, 4.68, 6.97], [4.68, 4.68, 10.22], [7.01, 7.02, 10.23], [7.01, 7.01, 13.54], [4.67, 4.67, 13.54], [4.67, 4.67, 16.85], [7.01, 7.01, 16.85], [7.01, 7.0, 20.17], [4.67, 4.67, 20.15], [4.68, 4.66, 23.48], [7.01, 7.0, 23.34], [2.35, 6.92, 46.79], [5.16, 5.99, 45.21], [4.23, 7.85, 44.04], [3.29, 5.05, 44.04], [2.36, 6.92, 42.85], [5.16, 5.98, 41.37], [2.35, 6.92, 39.42], [5.16, 5.98, 37.96], [4.22, 7.85, 36.81], [3.29, 5.05, 36.81], [2.35, 6.92, 35.66], [5.16, 5.98, 34.2], [2.35, 6.92, 32.25], [5.15, 6.0, 30.8], [4.22, 7.85, 29.57], [3.28, 5.06, 29.57], [2.35, 6.93, 28.39], [5.15, 5.9, 26.79], [4.22, 3.18, 46.79], [7.03, 2.25, 45.21], [6.1, 4.11, 44.04], [5.16, 1.31, 44.04], [4.23, 3.18, 42.85], [7.03, 2.24, 41.37], [4.22, 3.18, 39.42], [7.03, 2.25, 37.96], [6.09, 4.11, 36.81], [5.16, 1.31, 36.81], [4.22, 3.18, 35.66], [7.03, 2.24, 34.2], [4.22, 3.18, 32.25], [7.02, 2.25, 30.83], [6.09, 4.12, 29.62], [5.15, 1.31, 29.63], [4.23, 3.18, 28.47], [7.03, 2.23, 26.93], [7.96, 5.05, 46.79], [1.42, 4.12, 45.21], [0.49, 5.98, 44.04], [8.9, 3.18, 44.04], [7.96, 5.05, 42.85], [1.42, 4.11, 41.37], [7.96, 5.05, 39.42], [1.42, 4.12, 37.96], [0.48, 5.98, 36.81], [8.9, 3.18, 36.81], [7.96, 5.05, 35.66], [1.42, 4.11, 34.2], [7.96, 5.05, 32.25], [1.43, 4.13, 30.8], [0.49, 6.0, 29.58], [8.9, 3.19, 29.63], [7.96, 5.04, 28.47], [1.34, 4.14, 26.79], [0.48, 1.31, 46.79], [3.29, 0.38, 45.21], [2.36, 2.24, 44.04], [1.42, 8.79, 44.04], [0.49, 1.31, 42.85], [3.29, 0.37, 41.37], [0.48, 1.31, 39.42], [3.29, 0.38, 37.96], [2.35, 2.24, 36.81], [1.42, 8.79, 36.81], [0.48, 1.31, 35.66], [3.29, 0.37, 34.2], [0.48, 1.31, 32.25], [3.28, 0.36, 30.8], [2.36, 2.25, 29.59], [1.43, 8.79, 29.58], [0.47, 1.33, 28.47], [3.37, 0.38, 26.79], [6.09, 8.78, 46.79], [8.9, 7.86, 45.21], [7.97, 0.38, 44.04], [7.03, 6.92, 44.04], [6.09, 8.79, 42.85], [8.9, 7.85, 41.37], [6.09, 8.79, 39.42], [8.9, 7.85, 37.96], [7.96, 0.37, 36.81], [7.03, 6.92, 36.81], [6.09, 8.79, 35.66], [8.9, 7.85, 34.2], [6.09, 8.79, 32.25], [8.91, 7.85, 30.8], [7.97, 0.37, 29.63], [7.03, 6.92, 29.59], [6.1, 8.81, 28.46], [8.9, 7.93, 26.79]], "relaxed_positions_A": [[2.34, 2.34, 6.99], [0.0, 0.01, 6.97], [0.0, 0.01, 10.22], [2.34, 2.34, 10.23], [2.34, 2.34, 13.54], [0.0, 0.0, 13.54], [0.0, 0.0, 16.85], [2.34, 2.34, 16.85], [2.34, 2.33, 20.16], [0.0, 9.34, 20.16], [9.33, 9.32, 23.42], [2.34, 2.33, 23.43], [2.34, 7.01, 6.99], [0.0, 4.68, 6.97], [0.0, 4.68, 10.22], [2.34, 7.02, 10.23], [2.34, 7.01, 13.54], [0.0, 4.67, 13.54], [0.0, 4.67, 16.85], [2.34, 7.01, 16.85], [2.34, 7.01, 20.18], [0.01, 4.68, 20.16], [0.02, 4.66, 23.42], [2.34, 7.0, 23.52], [7.01, 2.34, 6.99], [4.68, 0.01, 6.97], [4.68, 0.01, 10.22], [7.01, 2.34, 10.23], [7.01, 2.34, 13.54], [4.67, 0.0, 13.54], [4.67, 0.0, 16.85], [7.01, 2.34, 16.85], [7.01, 2.33, 20.13], [4.67, 9.34, 20.16], [4.66, 9.35, 23.42], [7.01, 2.34, 23.34], [7.01, 7.01, 6.99], [4.68, 4.68, 6.97], [4.68, 4.68, 10.22], [7.01, 7.02, 10.23], [7.01, 7.01, 13.54], [4.67, 4.67, 13.54], [4.67, 4.67, 16.85], [7.01, 7.01, 16.85], [7.01, 7.01, 20.16], [4.67, 4.68, 20.16], [4.68, 4.68, 23.41], [7.01, 7.01, 23.43], [2.35, 6.92, 46.73], [5.16, 5.99, 45.15], [4.23, 7.86, 43.98], [3.29, 5.05, 43.98], [2.36, 6.92, 42.79], [5.16, 5.99, 41.31], [2.35, 6.92, 39.36], [5.16, 5.99, 37.9], [4.22, 7.86, 36.75], [3.29, 5.05, 36.75], [2.35, 6.92, 35.6], [5.16, 5.99, 34.14], [2.35, 6.92, 32.19], [5.15, 5.99, 30.72], [4.22, 7.85, 29.55], [3.28, 5.05, 29.55], [2.35, 6.92, 28.38], [5.13, 5.86, 26.83], [4.22, 3.18, 46.73], [7.03, 2.25, 45.15], [6.1, 4.12, 43.98], [5.16, 1.31, 43.98], [4.23, 3.19, 42.79], [7.03, 2.25, 41.31], [4.22, 3.18, 39.36], [7.03, 2.25, 37.9], [6.09, 4.12, 36.75], [5.16, 1.31, 36.75], [4.22, 3.18, 35.6], [7.03, 2.25, 34.14], [4.22, 3.18, 32.19], [7.03, 2.25, 30.75], [6.09, 4.12, 29.6], [5.16, 1.31, 29.6], [4.24, 3.17, 28.44], [7.03, 2.24, 26.97], [7.96, 5.05, 46.73], [1.42, 4.12, 45.15], [0.49, 5.99, 43.98], [8.9, 3.18, 43.98], [7.97, 5.06, 42.79], [1.42, 4.12, 41.31], [7.96, 5.05, 39.36], [1.42, 4.12, 37.9], [0.48, 5.99, 36.75], [8.9, 3.18, 36.75], [7.96, 5.05, 35.6], [1.42, 4.12, 34.14], [7.96, 5.05, 32.19], [1.43, 4.13, 30.72], [0.49, 6.0, 29.56], [8.9, 3.19, 29.61], [7.95, 5.04, 28.45], [1.29, 4.15, 26.83], [0.48, 1.31, 46.73], [3.29, 0.38, 45.15], [2.36, 2.25, 43.98], [1.42, 8.79, 43.98], [0.49, 1.32, 42.79], [3.29, 0.38, 41.31], [0.49, 1.31, 39.36], [3.29, 0.38, 37.9], [2.35, 2.25, 36.75], [1.42, 8.79, 36.75], [0.49, 1.31, 35.6], [3.29, 0.38, 34.14], [0.49, 1.31, 32.19], [3.28, 0.37, 30.72], [2.36, 2.25, 29.56], [1.43, 8.79, 29.55], [0.47, 1.32, 28.45], [3.41, 0.36, 26.83], [6.09, 8.79, 46.73], [8.9, 7.86, 45.15], [7.97, 0.38, 43.98], [7.03, 6.92, 43.98], [6.1, 8.79, 42.79], [8.9, 7.86, 41.31], [6.09, 8.79, 39.36], [8.9, 7.86, 37.9], [7.96, 0.38, 36.75], [7.03, 6.92, 36.75], [6.09, 8.79, 35.6], [8.9, 7.86, 34.14], [6.09, 8.79, 32.19], [8.91, 7.85, 30.73], [7.97, 0.38, 29.61], [7.03, 6.92, 29.56], [6.11, 8.81, 28.44], [8.93, 7.98, 26.83]], "largest_force_eV_per_A": 0.065}, "run_times": ["structure search with the learned potential PET-MAD and D3 (138 atoms): 136 s on 16 vCPUs (AMD EPYC).", "r²SCAN+rVV10 potentials and edges of a bulk crystal in our DFT code, 2 runs (2 to 6 atoms): 7 to 11 s each on 16 vCPUs (AMD EPYC, Intel Xeon).", "HSE06 band edges of a bulk crystal in our DFT code (2 atoms): 6 s on 16 vCPUs (AMD EPYC).", "HSE06 band edges of a bulk crystal in our DFT code (6 atoms): 23 s on 16 vCPUs (AMD EPYC).", "r²SCAN+rVV10 relaxation of a slab in our DFT code, 3 runs (48 to 138 atoms): 22 to 757 s each on 16 vCPUs (AMD EPYC, Intel Xeon).", "r²SCAN+rVV10 single point of a slab in our DFT code, 3 runs (48 to 138 atoms): 44 to 264 s each on 16 vCPUs (AMD EPYC, Intel Xeon)."]}